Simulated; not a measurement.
{"formula": "Cs3GdP2S8", "space_group": "P2_1", "property": "Bader charges", "method": {"name": "r²SCAN+rVV10, with Bader's analysis of the density", "program": "our DFT code", "known_error": "In our tests on over 100 crystals, our DFT code's and VASP's mean charges of an element differed by 0.01 e in the median, and by about 0.3 e at most, in perchlorates, where our DFT code's match a calculation with all the electrons."}, "notes": ["Sites are numbered by element in the order of the structure's list, and are given only where an element's atoms differ by 0.05 e or more.", "A Bader charge is not an oxidation state: in a salt it's usually smaller, and in an alloy it also counts how the atoms share the space.", "Our own script averages the atoms' charges, and gives any maximum of the density on a bond between two like atoms of a non-metal or metalloid to those atoms.", "The remaining notes are on the crystal's structure and ground state.", "The gap in r²SCAN+rVV10 is typically 20 to 30% too narrow, by our tests.", "r²SCAN+rVV10 can choose the wrong magnetic order, or give one to a crystal that really has none."], "caution": "Some of these results are doubtful; see the notes after them.", "structure": {"cell": {"a": 9.815, "b": 6.88, "c": 11.68, "beta": 90.17}, "sites": [["Cs", "2a", 0.0984, 0.0001, 0.3417], ["Cs", "2a", 0.1262, 0.5, 0.0799], ["Cs", "2a", 0.3477, 0.504, 0.5535], ["Gd", "2a", 0.3949, 0.9828, 0.8518], ["P", "2a", 0.1433, 0.0037, 0.6882], ["P", "2a", 0.4091, 0.0239, 0.1539], ["S", "2a", 0.0411, 0.5057, 0.387], ["S", "2a", 0.1671, 0.7587, 0.7887], ["S", "2a", 0.173, 0.2397, 0.7936], ["S", "2a", 0.2375, 0.003, 0.055], ["S", "2a", 0.3107, 0.0023, 0.5848], ["S", "2a", 0.4008, 0.26, 0.2605], ["S", "2a", 0.4354, 0.5834, 0.9581], ["S", "2a", 0.4325, 0.777, 0.2487]], "relaxed_in": "r²SCAN+rVV10", "starting_structure": "a guess, made by putting other elements into another crystal's structure, and relaxing or resizing it with learned potentials"}, "values": {"mean_charges_e": null}, "ground_state": {"method": "r²SCAN+rVV10", "program": "our DFT code", "energy_above_hull_meV_per_atom": 0, "magnetic_order": "ferromagnetic", "kind_of_order_is_decided_in_this_method": false}, "notes_on_the_results": {"notes": ["A run for this analysis departs from the ground state's: the energy differs by over 25 meV per atom and a moment differs by 4.00 μB. So one of the two isn't converged, or they are in different states. For that reason its figures, which follow, don't count as the crystal's values.", "Bader charges, in e, as each element's mean: Cs +0.83, Gd +1.90, P +1.62 and S −0.95.", "Where an element's atoms differ, their charges by site are: S1 −1.02, S2 −0.94, S3 −0.94, S4 −0.94, S5 −0.98, S6 −0.94, S7 −0.95 and S8 −0.93.", "The atoms' regions have mean volumes, in Å³, of: Cs 36.8, Gd 16.9, P 9.9 and S 30.9.", "The remaining notes are on the crystal's structure and ground state.", "The magnetic order is undecided, since the lowest states are too close to rank with confidence.", "The gap depends on the order: in r²SCAN+rVV10 and on the same k-points, another state, with opposed spins and no net moment, has a gap that is 0.08 eV wider."]}, "run_times": {"this_property": ["Our DFT code, r²SCAN+rVV10 single point with Bader charges, 2 runs (28 atoms, 48 k-points, spin-polarised): 36 to 45 min each on 16 vCPUs (Intel Xeon)."]}}